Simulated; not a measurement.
{"formula": "Tl2Cu5Cm3S8", "space_group": "Cm", "property": "magnetic ground state among collinear orders", "method": {"name": "r²SCAN", "program": "dft", "known_error": "On compounds of Ce, Yb and the actinides in our tests, it told rightly whether a magnet has a net moment or is an antiferromagnet in 29 of 41, and gave moments to 30 of 43 that have no magnetic order."}, "notes": ["The moments are spins alone, and a site's is that within a sphere whose radius is about 0.4 of its atom's shortest bond.", "A label such as Cm1 counts that element's sites, in the structure's order.", "The values with spin–orbit coupling rest on a further run, with no atom moved and the spins started along c. All the others leave it out.", "Nearly all the compounds of Cm from which the hull is built are copies of like elements' compounds, so a missing competing phase is likelier than usual.", "The gap in r²SCAN is typically 20 to 30% too narrow, by our tests."], "caution": "Some of these results are doubtful; see the notes after them.", "values": {"magnetic_order": "antiferromagnetic", "kind_of_order_is_decided_in_this_method": true, "net_moment_μB_per_formula_unit": 0.0, "site_moments_μB": {"Cm1": [6.62, -6.62], "Cm2": [6.62, -6.62], "Cm3": [6.59, -6.59]}, "with_spin_orbit": {"sizes_of_spin_moments_μB": {"Cm": 6.44}}, "without_it_on_the_same_k_points": {"sizes_of_spin_moments_μB": {"Cm": 6.61}}, "list_of_orders": [{"order": "the ground state's order (spins opposed in all of the Cm1–Cm1 pairs at 3.96 Å, all of the Cm2–Cm3 pairs at 5.23 Å, all of the Cm1–Cm2 pairs at 5.42 Å and none of the Cm1–Cm3 pairs at 6.25 Å)", "energy_meV_per_magnetic_atom": -11.3}, {"order": "spins opposed in all of the Cm1–Cm1 pairs at 3.96 Å, all of the Cm2–Cm3 pairs at 5.23 Å, all of the Cm1–Cm2 pairs at 5.42 Å and all of the Cm1–Cm3 pairs at 6.25 Å", "energy_meV_per_magnetic_atom": -11.3}, {"order": "spins opposed in all of the Cm1–Cm1 pairs at 3.96 Å, all of the Cm2–Cm3 pairs at 5.23 Å, none of the Cm1–Cm2 pairs at 5.42 Å and all of the Cm1–Cm3 pairs at 6.25 Å", "energy_meV_per_magnetic_atom": -11.1}, {"order": "parallel spins", "energy_meV_per_magnetic_atom": 0}]}, "structure": {"cell": {"a": 13.849, "b": 3.964, "c": 14.897, "beta": 111.55}, "sites": [["Tl", "2a", 0, 0, 0], ["Tl", "2a", 0.3668, 0, 0.5767], ["Cu", "2a", 0.3907, 0, 0.7858], ["Cu", "2a", 0.5931, 0, 0.252], ["Cu", "2a", 0.6495, 0, 0.6249], ["Cu", "2a", 0.7153, 0, 0.9946], ["Cu", "2a", 0.7918, 0, 0.3351], ["Cm", "2a", 0.0454, 0, 0.4112], ["Cm", "2a", 0.1743, 0, 0.8016], ["Cm", "2a", 0.3397, 0, 0.1787], ["S", "2a", 0.0622, 0, 0.6009], ["S", "2a", 0.3072, 0, 0.9889], ["S", "2a", 0.388, 0, 0.3775], ["S", "2a", 0.5656, 0, 0.8504], ["S", "2a", 0.6869, 0, 0.427], ["S", "2a", 0.6961, 0, 0.1556], ["S", "2a", 0.8027, 0, 0.7561], ["S", "2a", 0.9962, 0, 0.213]], "relaxed_in": "r²SCAN", "starting_structure": "a guess, made by putting other elements into another crystal's structure, with its cell estimated from like compounds, by learned potentials and a fit to DFT's volumes"}, "ground_state": {"method": "r²SCAN", "program": "dft", "energy_above_hull_meV_per_atom": 2}, "notes_on_the_results": {"notes": ["By their coarse meshes of k-points, the list's energies can be several meV off.", "Spins are opposed in all of the Cm1–Cm1 pairs at 3.96 Å and in all of the Cm2–Cm2 pairs at 3.96 Å. The pairs that S bridges at over 140° are Cm–S–Cm at 5.23 Å (150°) and 5.42 Å (154°), all opposed.", "This is the lowest state found from 24 collinear starts. The list's distances and energies, per Cm, are from rougher runs with fewer k-points, on the structure relaxed from parallel spins. With the two compared states relaxed and with the full k-points, this state lies 10.9 meV per Cm below parallel spins. The list leaves out further states, from −11.1 up."]}}